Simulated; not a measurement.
{"formula": "NaAcTi2O6", "space_group": "Imm2", "property": "Bader charges", "method": {"name": "r²SCAN, with Bader's analysis of the density", "program": "our DFT code", "known_error": "In our tests on over 100 crystals, our DFT code's and VASP's mean charges of an element differed by 0.01 e in the median, and by about 0.3 e at most, in perchlorates, where our DFT code's match a calculation with all the electrons."}, "notes": ["A Bader charge is not an oxidation state: in a salt it's usually smaller, and in an alloy it also counts how the atoms share the space.", "Our own script averages the atoms' charges, and gives any maximum of the density on a bond between two like atoms of a non-metal or metalloid to those atoms.", "The values leave out spin–orbit coupling.", "The remaining notes are on the crystal's structure and ground state.", "The gap in r²SCAN is typically 20 to 30% too narrow, by our tests."], "values": {"mean_charges_e": {"Na": 0.9, "Ac": 2.3, "Ti": 2.33, "O": -1.31}, "mean_basin_volumes_Å3": {"Na": 8.5, "Ac": 19.5, "Ti": 6.7, "O": 13.0}}, "structure": {"cell": {"a": 5.534, "b": 7.784, "c": 5.531}, "sites": [["Na", "2a", 0, 0, 0], ["Ac", "2b", 0, 0.5, 0.0026], ["Ti", "4d", 0, 0.249, 0.4983], ["O", "2a", 0, 0, 0.5487], ["O", "2b", 0, 0.5, 0.4821], ["O", "8e", 0.2484, 0.2335, 0.2617]], "relaxed_in": "r²SCAN", "starting_structure": "a guess, made by putting other elements into another crystal's structure, and relaxing or resizing it with learned potentials"}, "ground_state": {"method": "r²SCAN", "program": "our DFT code", "energy_above_hull_meV_per_atom": 14, "magnetic_order": "none"}, "notes_on_the_results": {"notes": ["The remaining notes are on the crystal's structure and ground state.", "The crystal's relaxation began in space group Pmn2_1 with 20 atoms in the primitive cell, and ended within 0.03 Å of the higher symmetry of space group Imm2.", "The crystal lies 14 meV per atom above another structure of this formula, one from our own calculations in space group Amm2."]}, "run_times": {"this_property": ["Our DFT code, r²SCAN single point with Bader charges (10 atoms, 300 k-points): 35 s on 4 vCPUs (Intel Xeon)."]}}